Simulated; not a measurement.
{"formula": "BaGeB2S6", "space_group": "P1", "property": "orbital make-up of the electronic states", "method": {"name": "r²SCAN, with Löwdin's projections of the states", "program": "our DFT code", "known_error": "In our tests on 61 crystals, our DFT code and VASP agreed within 0.05 eV on a centre and 1 point on a share nine times in ten, but another choice of orbitals often changes a share by 10 to 60% of itself, and typically moves a centre by 0.1 eV, or by 0.3 for an early metal's d and 0.7 for a metal's p."}, "notes": ["Our DFT code projects the states on free atoms' orbitals, made orthogonal by Löwdin's method, and our own script averages over energy, so counts and shares are approximate.", "A shell's centre is the mean energy of the middle 80% of its filled states, over all its element's atoms, and its marks are the means around their 10% and 90% points. Its count includes its share of the bonds, so a formally empty shell has one too.", "Energies are from the valence-band top, and states are counted down to −17 eV. A shell may have gaps between its marks, so its centre is a mean and needn't be a level. Weight in a distant band can pull a mark far out, and the centre too.", "The shares of the highest filled and the lowest empty state are means over any states that are degenerate with them. Those within 0.3 eV can differ, since a flatter band nearby can outweigh that state.", "The rest of the states lies in shells that aren't named, such as most elements' outer s, or in no orbital, as between the atoms. Most metals' empty p shells aren't projected on, so their neighbours' counts and shares take in part of that weight.", "The empty d shell of Ba is projected on for the shares, and not for the counts.", "The d shell of Ba is wide enough to take in part of the neighbours' states, so its weight in the filled states can be too high.", "These states are calculated without spin–orbit coupling, which would split Ba 5p.", "The remaining notes are on the crystal's structure and ground state.", "The gap in r²SCAN is typically 20 to 30% too narrow, by our tests."], "structure": {"cell": {"a": 5.808, "b": 5.972, "c": 6.098, "alpha": 103.01, "beta": 98.23, "gamma": 100.74}, "sites": [["Ba", "1a", 0, 0, 0], ["Ge", "1a", 0.5357, 0.7843, 0.3986], ["B", "1a", 0.3787, 0.5214, 0.799], ["B", "1a", 0.8047, 0.3826, 0.5618], ["S", "1a", 0.108, 0.2837, 0.5994], ["S", "1a", 0.2628, 0.562, 0.0903], ["S", "1a", 0.4233, 0.8278, 0.7372], ["S", "1a", 0.6011, 0.1292, 0.3068], ["S", "1a", 0.6758, 0.4229, 0.8352], ["S", "1a", 0.8702, 0.6635, 0.451]], "relaxed_in": "r²SCAN", "starting_structure": "a guess, made by putting other elements into another crystal's structure, and relaxing or resizing it with learned potentials"}, "values": {"filled_shells": {"Ba 5p": {"electrons_per_atom": 6.0, "centre_eV": -12.08, "lower_mark_eV": -12.7, "upper_mark_eV": -11.8}, "Ge 4s": {"electrons_per_atom": 1.2, "centre_eV": -9.96, "lower_mark_eV": -14.7, "upper_mark_eV": -5.1}, "Ge 4p": {"electrons_per_atom": 2.2, "centre_eV": null, "lower_mark_eV": null, "upper_mark_eV": -1.9}, "B 2p": {"electrons_per_atom": 2.3, "centre_eV": null, "lower_mark_eV": null, "upper_mark_eV": -2.0}, "S 3p": {"electrons_per_atom": 4.5, "centre_eV": -2.51, "lower_mark_eV": -6.3, "upper_mark_eV": -0.4}}, "shares_within_0.3_eV_of_the_valence_band_top_percent": {"S 3p": 92, "Ba 5d": 3, "B 2p": 1, "Ge 4p": 1, "the rest": 3}, "shares_within_0.3_eV_of_the_conduction_band_bottom_percent": {"S 3p": 43, "Ge 4s": 27, "Ba 5d": 9, "B 2p": 4, "Ge 4p": 3, "the rest": 14}, "shares_of_the_highest_filled_state_percent": {"S 3p": 92, "Ba 5d": 4, "B 2p": 1, "the rest": 2}, "shares_of_the_lowest_empty_state_percent": {"S 3p": 38, "Ge 4s": 23, "Ba 5d": 15, "Ge 4p": 6, "B 2p": 5, "the rest": 14}}, "ground_state": {"method": "r²SCAN", "program": "our DFT code", "energy_above_hull_meV_per_atom": 0, "magnetic_order": "none"}, "notes_on_the_results": {"notes": ["Part of Ge 4p lies far down, among the s bands, which pull its lower mark down to −13.3 eV, and can pull its centre too, which comes out at −6.13 eV, so neither is given as a value.", "Part of B 2p lies far down, among the s bands, which pull its lower mark down to −13.0 eV, and can pull its centre too, which comes out at −6.43 eV, so neither is given as a value.", "The highest energy at which Ba 5p holds most of the states is −11.68 eV, and the next band begins 2.90 eV above that."]}, "run_times": {"this_property": ["Our DFT code, r²SCAN single point with density of states, 2 runs (10 atoms, 5×5×5 k-mesh, 10×10×10 k-mesh for the density of states): 47 to 49 s each on 16 vCPUs (AMD EPYC).", "Of these, the runs added for the analysis of the shells (methods run: r²SCAN) used 13 vCPU-minutes.", "Of these, the runs added for the analysis of the band edges (methods run: r²SCAN) used 13 vCPU-minutes.", "A calculation may also rest on runs that weren't added for it."]}}